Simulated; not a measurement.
{"property": "segregation of a dopant, solute or vacancy to a planar fault", "host": "MoSi2", "host_structure": "C11b", "fault": "stacking fault on (1 1 0), with a shift of 1/4[1 -1 1]", "guest": "a vacancy of Mo", "series": ["Guests on sites of Mo at the stacking fault on (1 1 0), with a shift of 1/4[1 -1 1] in C11b MoSi2"], "definition": "A segregation energy is that of the cell with the guest at a site, less that with it at the reference, 12.4 Å from the fault's middle. A negative one means that the fault binds the guest.", "method": "r²SCAN, with plane waves and PAW, in a fixed periodic cell of 132 sites, in which the faults lie 25 Å apart and the guest 9.0 Å from its images. The learned potential PET-MAD, which knows no charge, relaxed 15 starts, with the guest or its neighbours pushed off each site. r²SCAN relaxed every atom, from each ideal site, keeping each start's symmetry. The plane waves faded out smoothly about a cutoff of 450 eV, with Gaussian smearing of 0.2 eV, and energies are taken to zero width. It was relaxed on 3×3×1 k-points, and its energy is on 8×8×2. The DFT code's search for lower electronic states ran on each final structure, on the coarser mesh, and included magnetic ones. PBEsol and RPBE repeated the main sites as single points on r²SCAN's structures, at 300 and 300 eV. The structures were scaled by 0.998 for PBEsol and 1.010 for RPBE, which brings the pure host to that functional's own volume. There is no spin–orbit coupling, and no vibration or temperature. Neighbours are listed out to 3.14 Å, or to 1.22 times the nearest one's distance if that is more.", "known_errors": "These segregation energies haven't been checked against measurements. Wider or longer cells, or denser k-meshes, moved the energies of ten substitutional solutes in nonmagnetic elemental metals by 0.005 eV (5%) on average, and at most by 0.02. Larger cells weren't tried in compounds. A search with three times the starts and no symmetry changed one of 13 cases drawn at random, none of them an interstitial, by over 0.01 eV. That was Ni in TiN, by 0.06, which can leave its site in several directions. A metal's expansion is an estimate, corrected by the finer mesh's stress and a guessed stiffness, and can differ by 0.05 Å from its relaxed structure's.", "segregation_energy_on_the_site_nearest_the_fault's_middle_eV": {"r2SCAN": 0.317, "PBEsol": 0.316, "RPBE": 0.257}, "agreement": "The methods agree on the sign. They span 0.06, or 20% of their mean size.", "lowest_site_near_the_fault": {"height_ang": -3.35, "segregation_energy_eV": {"r2SCAN": -0.33, "PBEsol": -0.29, "RPBE": -0.293}}, "sites": [{"height_ang": -1.1, "segregation_energy_eV": {"r2SCAN": 0.317, "PBEsol": 0.316, "RPBE": 0.257}, "r2SCAN": {"without_the_guest": {"neighbours_ang": "2 Si at 2.573, 4 Si at 2.595, 2 Si at 2.606, 2 Si at 2.630", "bader_charge_e": 0.14}, "neighbours_ang": "2 Si at 2.446, 2 Si at 2.454, 2 Si at 2.534, 2 Si at 2.548, 2 Si at 2.603", "segregation_on_the_coarser_mesh_eV": 0.273}}, {"height_ang": -3.35, "segregation_energy_eV": {"r2SCAN": -0.33, "PBEsol": -0.29, "RPBE": -0.293}, "r2SCAN": {"without_the_guest": {"neighbours_ang": "2 Si at 2.596, 2 Si at 2.601, 2 Si at 2.607, 2 Si at 2.612, 2 Si at 2.623", "bader_charge_e": 0.16}, "neighbours_ang": "2 Si at 2.518, 2 Si at 2.526, 3 Si at 2.543, 1 Si at 2.547, 2 Si at 2.623", "segregation_on_the_coarser_mesh_eV": -0.341}}, {"height_ang": -5.61, "segregation_energy_eV": {"r2SCAN": -0.01}, "r2SCAN": {"without_the_guest": {"neighbours_ang": "2 Si at 2.597, 4 Si at 2.603, 2 Si at 2.609, 2 Si at 2.624", "bader_charge_e": 0.16}, "neighbours_ang": "2 Si at 2.518, 2 Si at 2.538, 4 Si at 2.545, 2 Si at 2.636", "segregation_on_the_coarser_mesh_eV": -0.015}}, {"height_ang": -10.15, "segregation_energy_eV": {"r2SCAN": 0.009}, "r2SCAN": {"without_the_guest": {"neighbours_ang": "8 Si at 2.604, 2 Si at 2.622", "bader_charge_e": 0.16}, "neighbours_ang": "2 Si at 2.529, 2 Si at 2.534, 4 Si at 2.541, 2 Si at 2.633", "segregation_on_the_coarser_mesh_eV": 0.009}}, {"height_ang": -12.41, "role": "the reference", "stands_at_eV": 0.0, "r2SCAN": {"without_the_guest": {"neighbours_ang": "8 Si at 2.604, 2 Si at 2.622", "bader_charge_e": 0.16}, "neighbours_ang": "4 Si at 2.532, 4 Si at 2.541, 2 Si at 2.633"}}], "relaxation_volume_at_the_reference_from_the_cell's_pressure_r2SCAN_ang3": -3.1, "clean_fault_r2SCAN": {"energy_mJ_per_m2": 323, "expansion_along_the_normal_ang": -0.08, "volume_for_each_site_ang3": 13.32}, "perfect_crystal_r2SCAN": {"space_group": "I4/mmm (139)", "unstrained_cell_to_which_the_indices_refer": {"a_ang": 3.202, "b_ang": 3.202, "c_ang": 7.818, "alpha": 90.0, "beta": 90.0, "gamma": 90.0}, "bulk_modulus_at_fixed_shape_and_sites_GPa": 222}, "structures_r2SCAN": {"about": "The atoms are those nearest the guest, in Å from it, with z along the fault's normal.", "cell_ang": [[9.035, 0.0, 0.0], [4.496, 7.837, 0.0], [-2.259, 0.0, 24.824]], "at_a_height_of_-1.1_ang": ["Si -0.007 -1.252 2.100", "Si 0.008 1.249 2.104", "Si -1.089 -0.631 -2.106", "Si 1.089 0.630 -2.108", "Si -2.171 -1.305 0.029", "Si 2.173 1.305 0.030", "Si -0.031 -2.547 -0.046", "Si 0.033 2.548 -0.046", "Si 2.253 -1.301 -0.006", "Si -2.254 1.301 -0.006", "Mo -2.257 -0.015 2.211", "Mo 2.258 0.014 2.211", "Mo -1.149 1.966 -2.227", "Mo 1.149 -1.966 -2.228", "Si -2.241 2.589 2.206", "Si 2.241 -2.590 2.206", "Si -2.272 -2.599 2.213", "Si 2.274 2.599 2.213", "Si 3.407 -0.647 -2.240", "Si -3.407 0.647 -2.240", "Si -1.132 -3.271 -2.256", "Si 1.132 3.271 -2.257", "Mo -0.017 3.902 2.200", "Mo 0.018 -3.904 2.201", "Mo 0.000 0.000 -4.493", "Mo 3.383 1.955 -2.237", "Mo -3.384 -1.956 -2.237", "Mo -2.247 -3.918 0.000", "Mo -4.517 0.000 0.020", "Si -1.141 0.653 4.434"], "at_the_reference": ["Si -1.085 -0.628 -2.200", "Si 1.085 0.628 2.200", "Si -1.085 -0.628 2.201", "Si 1.085 0.628 -2.201", "Si -0.023 2.541 0.000", "Si -2.193 1.285 0.000", "Si 2.193 -1.285 0.000", "Si 0.023 -2.541 0.000", "Si -2.279 -1.320 0.000", "Si 2.279 1.320 0.000", "Mo -1.132 1.955 2.259", "Mo -1.132 1.955 -2.259", "Mo 1.132 -1.955 2.259", "Mo 1.132 -1.955 -2.259", "Si -3.396 0.646 2.264", "Si 1.129 3.267 2.264", "Si -3.395 0.646 -2.264", "Si 1.129 3.267 -2.264", "Si -1.129 -3.267 2.264", "Si 3.395 -0.646 2.264", "Si -1.129 -3.267 -2.264", "Si 3.396 -0.646 -2.264", "Mo -3.376 -1.955 2.256", "Mo -3.376 -1.955 -2.256", "Mo 3.376 1.955 2.256", "Mo 3.376 1.955 -2.256", "Mo 2.248 3.918 0.000", "Mo 4.517 0.000 0.000", "Mo 0.000 0.000 -4.530", "Mo 0.000 0.000 4.530"]}, "run_times": ["r²SCAN relaxation of the perfect crystal, in the DFT code (3 atoms): 56 s on 8 vCPUs (AMD EPYC).", "a search of a boundary's structures on the learned potential PET-MAD (33 atoms): 34 s on 16 vCPUs (Intel Xeon).", "r²SCAN relaxation of a fault, with single points of it and of the perfect crystal, in the DFT code (33 atoms): 749 s on 16 vCPUs (AMD EPYC).", "a search of a guest's sites and forms on the learned potential PET-MAD (132 atoms): 42 s on 16 vCPUs (AMD EPYC).", "r²SCAN runs of the wide cell without a guest, in the DFT code, 2 runs (132 atoms): 239 to 306 s each on 16 vCPUs (AMD EPYC, Intel Xeon).", "r²SCAN relaxation and single point of a guest at one site, in the DFT code, 5 runs (131 atoms): 825 to 1,297 s each on 16 vCPUs (AMD EPYC, Intel Xeon, Intel Xeon 6975P-C).", "PBEsol search for the perfect crystal's volume, in the DFT code (3 atoms): 12 s on 8 vCPUs (AMD EPYC).", "PBEsol single points on r²SCAN's structures, in the DFT code, 3 runs (131 atoms): 150 to 320 s each on 16 vCPUs (AMD EPYC, Intel Xeon).", "RPBE search for the perfect crystal's volume, in the DFT code (3 atoms): 15 s on 8 vCPUs (AMD EPYC).", "RPBE single points on r²SCAN's structures, in the DFT code, 3 runs (131 atoms): 258 to 394 s each on 16 vCPUs (Intel Xeon, Intel Xeon 6975P-C)."]}